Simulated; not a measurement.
{"series": "Pairs of Sn on a site of Zn with a defect on a site of Zn in wurtzite ZnO, at the charge +1", "what_changes": "the partner", "about": "These values are gathered from the members' own records, and the series may have further members that aren't given here. A pair of members is compared in the methods that have both. The methods disagree on it if two put it in opposite orders, each by more than any stated margin, and it's otherwise too close to tell if one is within that margin. Signs are counted likewise. A percentage is null where the mean size is within the margin. Agreement between methods doesn't show that they're right.", "quantities": [{"quantity": "the relaxation volume with the Fermi level tied to the conduction band's edge, in Å³", "methods_and_checks": ["Plane-wave PAW DFT, from supercells' stresses, with each method on its own lattice. Against measurements, and as a share of their mean size, HSE06 missed the volumes of 12 dopants in Si, Ge, GaAs and diamond by 20% on average, the pressure shifts of 16 levels in Si, Ge, GaAs and InP by 19%, and the traceless dipoles of 6 defects in Si and diamond by 26%, with every clear sign right. Most of those levels' shifts are largely the band's own. No other host was checked, and so no oxide or nitride."], "members": [{"member": "Ag on a site of Zn", "HSE06": 21.0, "DD-r²SCAN": 20.0, "r²SCAN": 19.8}, {"member": "Cu on a site of Zn", "HSE06": 15.1, "DD-r²SCAN": 13.4, "HSEsol": 13.4}, {"member": "Li on a site of Zn", "HSE06": 10.1, "DD-r²SCAN": 9.2, "r²SCAN": 9.2}, {"member": "a vacancy of Zn", "HSE06": 13.2}], "agreement": {"margin": 0.7, "all methods": {"on_each_member's_sign": {"agree": 3, "disagree": 0}, "on_each_pair's_order": {"agree": 3, "disagree": 0}}, "DD-r²SCAN against HSE06": {"on_each_member's_sign": {"agree": 3, "disagree": 0}, "on_each_pair's_order": {"agree": 3, "disagree": 0}, "mean_difference": -1.2, "mean_absolute_difference_as_percent_of_the_mean_size": 7.8, "mean_absolute_difference_in_changes_between_members_as_percent_of_their_mean_size": 7.3}, "r²SCAN against HSE06": {"on_each_member's_sign": {"agree": 2, "disagree": 0}, "on_each_pair's_order": {"agree": 1, "disagree": 0}, "mean_difference": -1.05, "mean_absolute_difference_as_percent_of_the_mean_size": 6.8, "mean_absolute_difference_in_changes_between_members_as_percent_of_their_mean_size": 2.8}}}]}